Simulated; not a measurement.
{"formula": "Fr2MgSn", "space_group": "Cmcm", "property": "Bader charges", "method": {"name": "r²SCAN, with Bader's analysis of the density", "program": "our DFT code", "known_error": "In our tests on over 100 crystals, our DFT code's and VASP's mean charges of an element differed by 0.01 e in the median, and by about 0.3 e at most, in perchlorates, where our DFT code's match a calculation with all the electrons."}, "notes": ["A Bader charge is not an oxidation state: in a salt it's usually smaller, and in an alloy it also counts how the atoms share the space.", "Our own script averages the atoms' charges, and gives any maximum of the density on a bond between two like atoms of a non-metal or metalloid to those atoms.", "The values leave out spin–orbit coupling.", "The remaining notes are on the crystal's structure and ground state.", "Rough estimates, from structures that learned potentials relaxed, put some other structures of this formula higher, and DFT didn't calculate them.", "Nearly all the compounds of Fr from which the hull is built are copies of like elements' compounds, so a missing competing phase is likelier than usual."], "caution": "The crystal's structure or ground state is in some doubt; see the notes after the results.", "structure": {"cell": {"a": 12.401, "b": 9.177, "c": 7.043}, "sites": [["Fr", "8g", 0.1687, 0.3611, 0.25], ["Mg", "4a", 0, 0, 0], ["Sn", "4c", 0, 0.7644, 0.25]], "relaxed_in": "r²SCAN", "starting_structure": "a guess, made by putting other elements into another crystal's structure, with its cell estimated from like compounds, by learned potentials and a fit to DFT's volumes"}, "values": {"mean_charges_e": {"Fr": 0.63, "Mg": 1.05, "Sn": -2.32}, "mean_basin_volumes_Å3": {"Fr": 51.2, "Mg": 20.8, "Sn": 77.1}}, "ground_state": {"method": "r²SCAN", "program": "our DFT code", "energy_above_hull_meV_per_atom": 1, "magnetic_order": "none"}, "notes_on_the_results": {"notes": ["The remaining notes are on the crystal's structure and ground state.", "In r²SCAN, a gap as narrow as this crystal's is often half the real one, or less."]}, "run_times": {"this_property": ["Our DFT code, r²SCAN single point with Bader charges (8 atoms, 90 k-points): 38 s on 4 vCPUs (Intel Xeon)."]}}